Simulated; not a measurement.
{"property": "local vibrational modes of a defect", "host": "3C-SiC", "formula": "SiC", "defect": "an interstitial H paired with an interstitial H", "symbol": "H_i–H_i", "charge": "0", "space_group_of_the_host": "F-43m", "series": ["Local modes of an interstitial H paired with another defect, in 3C-SiC", "Local modes of H_i–H_i in 3C-SiC, by charge", "Local modes of H_i–H_i(0) across hosts"], "method": "Every value is calculated by DFT, and not measured, in the plane-wave PAW program VASP 6.6.1, and is in the meta-GGA r²SCAN unless it's under another method's name. The cell has 90 sites, on the lattice of r²SCAN in our DFT code, with one mean-value k-point, a cutoff of 500 eV and the PAW files C_GW_new, H_GW and Si. Each run began with a rough one in PBEsol. The form and spin that it starts from were the lowest at this charge in HSE06, in a search of many sites, shapes and spins in our DFT code, on an earlier build, in which this charge is stable for some Fermi levels. That leaves out states whose carrier spreads into the host's bands. Such a search misses a lower form in about 4% of cases. r²SCAN relaxed that start, and moved each light atom (H#1 and H#2) by ±0.02 Å along three axes. The other force constants began as the perfect supercell's in r²SCAN, with guessed springs for new bonds. Those that a local mode needs were then calculated, by further moves along it, until at least 95% of it lay along calculated moves. That analysis is by our own code. To compare methods, the screened hybrid HSE06 and the GGAs PBEsol and RPBE were each set to relax the defect in that cell, and to move it there along the highest of those modes, up to three (only the highest of a degenerate set), allowing for a small change in their shape. All keep that one lattice. Each method's own would change its values. A stretch's anharmonic levels solve Schrödinger's equation on r²SCAN's curve along that mode alone. That leaves out its coupling to bends, rotation and the neighbours' own motion, which matters most for H between two atoms or in a strong hydrogen bond. There is no dispersion term, spin–orbit coupling, temperature or zero-point expansion of the lattice.", "lab_check": "For modes of H, r²SCAN passed a check against 43 measured lines, mostly stretches, in Si, Ge, III–V and II–VI compounds and oxides. Taking the anharmonic fundamental where one is given, it was 3.3% off on average and 12% at worst, and its changes between defects in one host were 15% off, with the right sign in all 61 that were over 3%. Ten of those stretches have only a harmonic value, which was 5% too high on average. With the same anharmonic shifts, HSE06 was about 4% off (mostly too high), PBEsol 6% (mostly too low) and RPBE 3%. Over both H and heavier atoms, 45 isotope shifts were 4.6% off. Most of the measured lines were read in abstracts, reviews and tables, and no mode in a gap of the host's bands was among them.", "known_error": "In 95 defects in oxides, nitrides and other crystals with wide gaps, a cell of about twice this size changed local modes by 0.5% on average and 2.6% at most, but for one that relaxed otherwise. A 2×2×2 k-mesh changed those of about 120 defects by 0.2% on average and 3% at most. Harder PAW files at 950 eV changed 115 defects' modes by 0.5% on average and 7% at most. Moving every atom changed three defects' by at most 0.2%. A mode near a band's edge can count as local in one cell and not in another, and one can be missed if it's weakly localised, above all in a gap, or if it lies mostly on a displaced neighbour. Under 1,000 cm⁻¹ HSE06's values, which come from its forces, are now and then rough. ", "definitions": "A local mode here lies outside the perfect crystal's phonon bands (over 1% above their top, or in a gap and 2.5% clear of them), and has at least 30% of its kinetic energy on the light atoms and their neighbours. The defect's other atoms may have modes of their own, which are given apart, and only where they were calculated and lie over 2% above the bands. The point group is that of the atoms within about 3 Å of the defect, to 0.05 Å. Modes that it makes degenerate are given as one, at their mean, since the cell's shape and its k-points can split them, and can lower the point group too. Wavenumbers are harmonic unless they're called anharmonic, and are for each element's commonest isotope. Whether a mode shows in infrared absorption or Raman scattering isn't calculated. A light atom's force constants and own wavenumbers are with every other atom held, along its three principal axes, and aren't lines of a spectrum. Its quartiles are those of the wavenumbers among which its kinetic energy along that axis is shared once all atoms move. Inside the host's bands these are rough, since they rest mostly on the perfect crystal's force constants, and are no sharp lines. A small v is a vacancy.", "structure_in_r²SCAN": {"shape": "One H lies between the sites, with 1 C at 1.08 Å. One H lies between the sites, with 1 Si at 1.47 Å. Those two atoms are 3.17 Å apart. Of the host's other atoms, these have drawn apart: Si–C from 1.89 to 2.76 Å.", "point_group": "Cs", "atoms_Å": {"H#1": "0.000 0.000 0.000", "H#2": "-1.764 1.954 1.761", "C#3": "0.674 -0.504 -0.677", "Si#4": "-0.913 1.111 0.909"}, "largest_force_left_eV/Å": 0.005}, "electrons_in_r²SCAN": {"net_spin_μB": 0, "least_gap_within_one_spin_at_the_k_point_eV": 2.93, "energies_of_other_net_spins_above_it_unrelaxed_eV": {"2 μB": 2.89}}, "top_of_the_host's_phonon_bands_in_r²SCAN": "965 cm⁻¹, from the force constants of a perfect cell of 216 sites. Those lack the long-range field of the longest longitudinal optical waves, which may lie higher, or in a gap. Without that field a gap among the optical bands can also close, and a mode in it then isn't listed.", "local_modes": [{"r²SCAN_wavenumber_cm⁻¹": 3256, "degeneracy": 1, "lies": "237% above the host's phonon bands", "motion": "It mainly stretches C#3–H#1.", "shares_of_its_kinetic_energy": {"H#1": 0.95, "C#3": 0.05}, "moves_for_a_longest_of_1": {"H#1": "-0.61 0.50 0.61", "C#3": "0.04 -0.03 -0.04"}, "changes_of_bonds_with_those_moves": {"H#1–C#3": 1.07, "H#1–Si#4": -0.99}, "direction_of_H#1's_move": "5° from a ⟨111⟩ direction", "isotopes_in_r²SCAN": [{"change": "D in place of H at H#1 and H#2", "wavenumber_cm⁻¹": 2366, "shift_cm⁻¹": -890.0, "ratio_of_H's_to_D's": 1.376}, {"change": "¹³C in place of ¹²C at C#3", "wavenumber_cm⁻¹": 3250, "shift_cm⁻¹": -6.6}], "anharmonic_in_r²SCAN": {"fundamental_cm⁻¹": "not given, as the stretch pulls on the neighbours too hard for one coordinate to describe it, which makes its harmonic value rough too", "change_in_C#3–H#1_in_Å_and_energy_in_eV": ["-0.268 2.207", "-0.134 0.415", "0.000 0.000", "0.134 0.268", "0.268 0.919", "0.402 1.886"]}, "by_method_cm⁻¹": {"r²SCAN": 3256, "HSE06": 3286, "PBEsol": 3049, "RPBE": 3167}, "methods'_range_as_%_of_their_mean": 7.4}, {"r²SCAN_wavenumber_cm⁻¹": 2262, "degeneracy": 1, "lies": "134% above the host's phonon bands", "motion": "It mainly stretches Si#4–H#2.", "shares_of_its_kinetic_energy": {"H#2": 0.97, "Si#4": 0.02}, "moves_for_a_longest_of_1": {"H#2": "-0.58 0.57 0.58"}, "changes_of_bonds_with_those_moves": {"H#2–Si#4": 1.03}, "direction_of_H#2's_move": "0° from a ⟨111⟩ direction", "isotopes_in_r²SCAN": [{"change": "D in place of H at H#1 and H#2", "wavenumber_cm⁻¹": 1621, "shift_cm⁻¹": -641.5, "ratio_of_H's_to_D's": 1.396}, {"change": "³⁰Si in place of ²⁸Si at Si#4", "wavenumber_cm⁻¹": 2261, "shift_cm⁻¹": -1.5}], "anharmonic_in_r²SCAN": {"fundamental_cm⁻¹": 2203, "change_from_the_harmonic_%": -2.6, "first_overtone_cm⁻¹": 4348, "fundamental_with_D_cm⁻¹": 1591, "ratio_of_H's_to_D's": 1.385, "change_in_Si#4–H#2_in_Å_and_energy_in_eV": ["-0.314 1.491", "-0.157 0.288", "0.000 0.000", "0.157 0.183", "0.314 0.599", "0.471 1.120"]}, "by_method_cm⁻¹": {"r²SCAN": 2262, "HSE06": 2278, "PBEsol": 2127, "RPBE": 2178}, "methods'_range_as_%_of_their_mean": 6.8}, {"r²SCAN_wavenumber_cm⁻¹": 1401, "degeneracy": 1, "lies": "45% above the host's phonon bands", "motion": "H#2 moves across its bond to Si#4: a bend, or wag.", "shares_of_its_kinetic_energy": {"H#2": 0.94}, "moves_for_a_longest_of_1": {"H#2": "0.81 0.47 0.35"}, "direction_of_H#2's_move": "20° from a ⟨111⟩ direction", "isotopes_in_r²SCAN": [{"change": "D in place of H at H#1 and H#2", "wavenumber_cm⁻¹": 1041, "shift_cm⁻¹": -360.3, "ratio_of_H's_to_D's": 1.346}], "by_method_cm⁻¹": {"r²SCAN": 1401, "HSE06": 1423, "PBEsol": 1374, "RPBE": 1384}, "methods'_range_as_%_of_their_mean": 3.5}, {"r²SCAN_wavenumber_cm⁻¹": 1395, "degeneracy": 1, "lies": "44% above the host's phonon bands", "motion": "H#2 moves across its bond to Si#4: a bend, or wag.", "shares_of_its_kinetic_energy": {"H#2": 0.94}, "moves_for_a_longest_of_1": {"H#2": "-0.07 0.67 -0.74"}, "direction_of_H#2's_move": "5° from a ⟨110⟩ direction", "isotopes_in_r²SCAN": [{"change": "D in place of H at H#1 and H#2", "wavenumber_cm⁻¹": 1037, "shift_cm⁻¹": -357.4, "ratio_of_H's_to_D's": 1.345}]}, {"r²SCAN_wavenumber_cm⁻¹": 700, "degeneracy": 1, "lies": "in the gap between the host's phonon bands, from 644 to 743 cm⁻¹", "shares_of_its_kinetic_energy": {"C#3": 0.43, "H#1": 0.12, "Si#4": 0.03}, "moves_for_a_longest_of_1": {"H#1": "-0.05 -1.00 0.08", "H#2": "-0.02 0.09 0.03", "C#3": "0.26 -0.39 -0.27", "Si#4": "-0.05 0.06 0.05"}, "changes_of_bonds_with_those_moves": {"H#1–C#3": 0.13, "H#1–Si#4": 0.68}, "isotopes_in_r²SCAN": [{"change": "D in place of H at H#1 and H#2", "wavenumber_cm⁻¹": 674, "shift_cm⁻¹": -26.1, "ratio_of_H's_to_D's": 1.039}, {"change": "¹³C in place of ¹²C at C#3", "wavenumber_cm⁻¹": 688, "shift_cm⁻¹": -12.3}]}], "light_atoms_in_r²SCAN": [{"atom": "H#1", "neighbours_Å": {"C#3": 1.08, "Si#4": 1.702}, "angle_between_them_°": 167, "principal_axes": [{"axis": "-0.61 0.51 0.61", "force_constant_eV/Å²": 37.3, "own_wavenumber_cm⁻¹": 3172, "quartiles_cm⁻¹": [3260, 3260, 3260]}, {"axis": "-0.32 -0.86 0.40", "force_constant_eV/Å²": 0.82, "own_wavenumber_cm⁻¹": 471, "quartiles_cm⁻¹": [90, 420, 600]}, {"axis": "0.73 0.05 0.68", "force_constant_eV/Å²": 0.7, "own_wavenumber_cm⁻¹": 436, "quartiles_cm⁻¹": [130, 420, 580]}], "harmonic_zero_point_energy_saved_by_D_meV": 70}, {"atom": "H#2", "neighbours_Å": {"Si#4": 1.47}, "principal_axes": [{"axis": "-0.58 0.57 0.58", "force_constant_eV/Å²": 18.5, "own_wavenumber_cm⁻¹": 2236, "quartiles_cm⁻¹": [2260, 2260, 2260]}, {"axis": "0.81 0.47 0.35", "force_constant_eV/Å²": 6.96, "own_wavenumber_cm⁻¹": 1371, "quartiles_cm⁻¹": [1400, 1400, 1400]}, {"axis": "0.07 -0.68 0.73", "force_constant_eV/Å²": 6.89, "own_wavenumber_cm⁻¹": 1363, "quartiles_cm⁻¹": [1390, 1390, 1390]}], "harmonic_zero_point_energy_saved_by_D_meV": 89}], "bonds_by_method_Å": {"H#1–C#3": {"r²SCAN": 1.08, "HSE06": 1.079, "PBEsol": 1.1, "RPBE": 1.088}, "H#2–Si#4": {"r²SCAN": 1.47, "HSE06": 1.47, "PBEsol": 1.499, "RPBE": 1.486}}, "host_crystal": {"primitive_cell_Å": ["2.1783 -2.1783 0.0000", "-2.1783 0.0000 -2.1783", "2.1783 2.1783 0.0000"], "supercell_matrices": {"90 sites": [[1, 2, 4], [-1, 3, 1], [-4, -3, -2]]}}, "run_times": ["r²SCAN relaxation, force constants and local modes, in VASP, in the small cell (92 atoms): 2,410 s on 16 vCPUs (Intel Xeon).", "HSE06 relaxation and displacements, in VASP, in the small cell (92 atoms): 2,047 s on 16 vCPUs (Intel Xeon).", "PBEsol relaxation and displacements, in VASP, in the small cell (92 atoms): 435 s on 16 vCPUs (Intel Xeon).", "RPBE relaxation and displacements, in VASP, in the small cell (92 atoms): 271 s on 16 vCPUs (AMD EPYC).", "r²SCAN single point at another spin, in VASP, in the small cell (92 atoms): 112 s on 16 vCPUs (Intel Xeon)."]}